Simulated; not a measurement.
{"material": "R-3m SrSn₂As₂(0001) on R-3m Bi₂Te₃(0001)", "family": "metals on semiconductors and insulators", "design": {"substrate": "Bi2Te3", "film": "SrSn2As2", "fit": 1}, "method": "One abrupt interface between two stoichiometric slabs in vacuum, at 0 K, with the film strained to the substrate. Indices are on the axes of each space group's standard setting. Each crystal was relaxed beforehand in r²SCAN+rVV10 in VASP. The learned potential PET-MAD ranked its faces and endings, and with D3 chose the arrangement, and but for magnetic metals and some other magnets set the film's thinning and inner displacements and each slab's far face, which DFT holds as they are. r²SCAN+rVV10 in our DFT code (PAW, 480 eV, dipole correction) relaxed up to 6 Å on each side of the interface, and the same atoms of each slab alone, for up to three pairs of endings. The values are those of the pair with the highest work of separation less the cost of its two cuts, which is the potential's less what the bare slabs gain in DFT. Band edges are those of the unstrained bulk crystals in HSE06, plus any spin–orbit shift, lined up by the atoms' potentials in each slab's middle, and followed to the interface along any field there. The spin–orbit shifts of Bi₂Te₃ are HSE06's own, on that build. They're how far the whole zone's edges move, against the mean potential, when the coupling is turned on.", "check_against_measurements": {"summary": "The barriers were compared with published measurements on 249 pairs, whatever face was measured and with a pair's two barriers related by its measured gap, and were 0.45 eV off for electrons and 0.53 for holes (root mean square), with the largest misses on wide gaps. Their differences between two substrates under one metal beat predicting none, though for electrons only narrowly without the gaps of over 5 eV, but those between two metals on one substrate didn't: they were 0.44 eV off against 0.38, though 70% of those measured at 0.2 eV or more had the right sign. The works were compared with those of 62 pairs, mostly from liquid drops on ceramics or glass and then raised by 28% (the median by which the solid metals' calculated surface energies exceed their liquids' measured surface tensions), and were 0.76 J/m² too high on average, most of all on nitrides, SiC and diamond, and their differences were worse than predicting none (1.04 against 0.54 J/m²). The dipole is unchecked. Where two metals' barriers were calculated to differ by 0.65 eV or more, the measured difference was typically a third of that, so a ranking of metals is the calculation's, and may not hold in real contacts. The 25 electron barriers that were calculated at 0.6 eV or less, with 1.5 eV or more for holes, were 0.5 eV too low on average. About a fifth of the library was added after this comparison: most of its magnets, ordered alloys and semimetals, every crystal of over 24 atoms, and those with Pr, Nd or a noble gas. Eleven electron barriers with those metals, seven of them Cr's, were then 0.77 eV off, or 0.43 without Cr on BN, which was 2.2 eV too low. Three more were stopped unfinished.", "properties": {"electron barrier": {"bar": "missed, with an error in a change of substrate of 0.63 eV, against a bar of 0.40 and 1.31 for predicting no change", "least_change_taken_as_resolved": "0.65 eV"}, "hole barrier": {"bar": "missed, with an error in a change of substrate of 0.80 eV, against a bar of 0.40 and 1.71 for predicting no change", "least_change_taken_as_resolved": "0.8 eV"}}, "failed": {"a barrier's change between two metals on one substrate": "an error of 0.44 eV, against a bar of 0.40 and 0.38 for predicting no change", "work of separation": "an error in a change of 1.04 J/m², against a bar of 0.45 and 0.54 for predicting no change"}}, "known_limit": "Against measurements of liquid metals on crystals with a gap, this method's works of separation did worse than predicting no change. They are those of ideal, clean faces, and can be many times the measured ones, above all on diamond, SiC and nitrides. Our DFT code often warns that a k-mesh, which is shifted off Γ, lacks the crystal's symmetry. For 107 bulk crystals with that warning, the HSE06 gaps were within 0.1 eV of VASP's. Its effect on the slabs is untested.", "warnings": ["Nothing tests how far the two crystals would react in time, or whether this interface could be grown. Other faces, endings or oxygen contents can give very different values."], "caution": "Some of these results are doubtful; see the notes after them.", "substrate": {"formula": "Bi2Te3", "space_group": "R-3m", "lattice_lengths_A": [4.393, 4.393, 31.582], "face": "(0001)", "cells_in_the_ending": 1, "outer_planes_before_relaxing": "Te, Bi at 1.7 Å", "on_the_relaxed_bare_face": "each element's outermost atom lies at a depth of 0.0 Å for Te and 1.7 Å for Bi", "hse06_gap_eV": 0.08, "r2scan_rvv10_gap_without_spin_orbit_coupling_eV": 0.72, "spin_orbit_coupling_included": true, "bare_ionisation_energy_eV": 5.3, "bare_electron_affinity_eV": 5.21}, "film": {"formula": "SrSn2As2", "space_group": "R-3m", "lattice_lengths_A": [4.23, 4.23, 26.685], "face": "(0001)", "cells_in_the_ending": 1, "outer_planes_before_relaxing": "Sn, As at 1.4 Å", "on_the_relaxed_bare_face": "each element's outermost atom lies at a depth of 0.0 Å for Sn, 1.3 Å for As and 3.3 Å for Sr", "note": "The lattice lengths are the unstrained crystal's, and the bare levels the strained film's.", "bare_work_function_eV": 3.93}, "fit": "1 cell of SrSn₂As₂(0001) on 1 of Bi₂Te₃(0001), with [2-1-10] along [1-210], in 16.7 Å² and 25 atoms; the film is strained by +3.9% and +3.9% in the plane and −4.0% along its normal", "values": {"electron_barrier_eV": null, "hole_barrier_eV": null, "work_of_separation_J_per_m2": 0.5, "shortest_distance_across_A": 3.48, "interface_dipole_eV": null}, "standard_errors": {"electron_barrier_eV": null, "hole_barrier_eV": null, "interface_dipole_eV": null}, "definitions": {"electron_barrier_eV": "The substrate's conduction edge less the Fermi level.", "hole_barrier_eV": "The Fermi level less the substrate's valence edge.", "work_of_separation_J_per_m2": "The energy to part the interface into two relaxed slabs, with the film still strained.", "shortest_distance_across_A": "The shortest distance between an atom of the substrate and one of the film.", "interface_dipole_eV": "How far joining raises the film's levels against the substrate's, from where a common vacuum level puts them.", "standard_errors": "Rough allowances for tied endings, a field in a slab, charge in r²SCAN's bands or a semimetal's gap on the k-mesh. They aren't statistical, and leave out the method's own error."}, "search": ["the learned potential PET-MAD, with D3's dispersion, relaxed 32 placings, and has a work of separation of 0.49 J/m² for this one", "Bi₂Te₃ ends, before relaxing and in one cell of its face, in Te, Bi at 1.7 Å", "SrSn₂As₂ ends, before relaxing and in one cell of its face, in Sn, As at 1.4 Å"], "other_endings": [], "bonding": "shortest distance across 3.48 Å (Sn–Te, the film's atom first); contacts within 1.17 times their covalent radii and 0.7 Å of both atoms' shortest: none", "structure": {"cell_A": [[4.393, 0.0, 0.0], [-2.197, 3.805, 0.0], [0.0, 0.0, 60.48]], "symbols": "Te Bi Te Bi Te Te Bi Te Bi Te Te Bi Te Bi Te Sn As Sr As Sn Sn As Sr As Sn", "substrate_atoms": 15, "positions_from_the_learned_potential_A": [[0.01, 0.0, 7.25], [2.2, 1.27, 8.95], [0.0, 2.54, 11.02], [0.0, 0.0, 13.05], [2.2, 1.27, 14.77], [0.0, 2.54, 17.78], [2.2, 3.8, 19.5], [2.2, 1.27, 21.54], [0.0, 2.54, 23.58], [2.2, 3.8, 25.3], [2.2, 1.27, 28.31], [-0.0, 2.54, 30.03], [2.19, 3.8, 32.09], [2.19, 1.26, 34.09], [-0.01, 2.53, 35.82], [2.19, 3.79, 53.23], [-0.0, 2.52, 51.9], [2.19, 1.25, 50.02], [2.2, 3.79, 48.11], [0.0, 2.52, 46.82], [2.2, 1.25, 44.68], [2.2, 3.79, 43.39], [-0.0, 2.52, 41.47], [2.19, 1.26, 39.58], [2.2, 3.8, 38.25]], "relaxed_positions_A": [[0.01, 0.0, 7.25], [2.2, 1.27, 8.95], [0.0, 2.54, 11.02], [0.0, 0.0, 13.05], [2.2, 1.27, 14.77], [0.0, 2.54, 17.78], [2.2, 3.8, 19.5], [2.2, 1.27, 21.54], [0.0, 2.54, 23.58], [2.2, 3.8, 25.3], [2.2, 1.27, 28.31], [0.0, 2.54, 30.03], [2.2, 3.8, 32.08], [2.2, 1.26, 34.11], [-0.0, 2.53, 35.85], [2.19, 3.79, 53.23], [-0.0, 2.53, 51.9], [2.19, 1.26, 50.01], [2.2, 3.79, 48.11], [0.0, 2.52, 46.81], [2.2, 1.25, 44.68], [2.2, 3.79, 43.38], [-0.01, 2.53, 41.48], [2.18, 1.27, 39.56], [2.19, 3.8, 38.24]], "largest_force_eV_per_A": 0.02}, "notes_on_the_results": {"warnings": ["Spin–orbit coupling may close or invert Bi₂Te₃'s gap, so its edges may be out by a few tenths of an eV.", "The Fermi level has reached r²SCAN's own conduction band, whose carriers hold it back, so the barriers are less sure. The edges are read just behind the relaxed atoms.", "SrSn₂As₂ has few states at its Fermi level, which its faces, strain or doping can therefore move, and it's calculated without spin–orbit coupling.", "The comparison with measurements had no search of the whole zone, and took every spin–orbit shift from r²SCAN, so it doesn't test how the edges of Bi₂Te₃ are found here."], "why_null": "Values of electron_barrier_eV, hole_barrier_eV and interface_dipole_eV that aren't known to be sound are left out."}, "run_times": ["structure search with the learned potential PET-MAD and D3 (25 atoms): 72 s on 16 vCPUs (AMD EPYC).", "r²SCAN+rVV10 potentials and edges of a bulk crystal in our DFT code (5 atoms): 7 s on 16 vCPUs (AMD EPYC).", "HSE06 band edges of a bulk crystal in our DFT code (5 atoms): 10 s on 16 vCPUs (AMD EPYC).", "r²SCAN+rVV10 relaxation of a slab in our DFT code, 3 runs (10 to 25 atoms): 18 to 43 s each on 16 vCPUs (AMD EPYC).", "r²SCAN+rVV10 single point of a slab in our DFT code, 3 runs (10 to 25 atoms): 23 to 208 s each on 16 vCPUs (AMD EPYC, Intel Xeon).", "HSE06 band edges of Bi₂Te₃, at listed points and over the zone, in our DFT code (5 atoms): 14 s on 16 vCPUs (AMD EPYC).", "HSE06 band edges of Bi₂Te₃ over the zone, without and with spin–orbit coupling, each started from r²SCAN, in our DFT code (5 atoms): 174 s on 16 vCPUs (Intel Xeon)."]}